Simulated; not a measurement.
{"material": "F-43m AlP(110) on Pn-3m SiC₂N₄(110)", "family": "junctions of semiconductors and insulators", "design": {"substrate": "SiC2N4", "film": "AlP", "fit": 1}, "method": "One abrupt interface between two stoichiometric slabs in vacuum, at 0 K, with the film strained to the substrate. Indices are on the axes of each space group's standard setting. Each crystal was relaxed beforehand in r²SCAN+rVV10 in VASP. The learned potential PET-MAD ranked its faces and endings, and with D3 chose the arrangement, and but for magnetic metals and some other magnets set the film's thinning and inner displacements and each slab's far face, which DFT holds as they are. r²SCAN+rVV10 in our DFT code (PAW, 480 eV, dipole correction) relaxed up to 6 Å on each side of the interface, and the same atoms of each slab alone, for up to three pairs of endings. The values are those of the pair with the highest work of separation less the cost of its two cuts, which is the potential's less what the bare slabs gain in DFT. Band edges are those of the unstrained bulk crystals in HSE06, plus any spin–orbit shift from r²SCAN in VASP, lined up by the atoms' potentials in each slab's middle, and followed to the interface along any field there.", "check_against_measurements": {"summary": "The valence offsets were compared with published measurements on 103 pairs, whatever face was measured, and the conduction offsets on 40, many of them derived from measured gaps. They were 0.91 and 0.93 eV off (root mean square). Half of the valence offsets were within 0.38 eV, but 19 missed by over 1 eV, and the worst by 3.9 eV. Sorted afterwards, those with a face that is said to be made neutral by a partly filled plane, or with a warning of a field, did no better than predicting no change, and those with a gap of over 6 eV were about 1.2 eV off. The work and the dipole are unchecked. About a fifth of the library was added after this comparison: most of its magnets, ordered alloys and semimetals, every crystal of over 24 atoms, and those with Pr, Nd or a noble gas.", "properties": {"valence offset": {"bar": "missed, with a mean error in a change of 0.92 eV, against a bar of 0.35 and 1.76 for predicting no change", "least_change_taken_as_resolved": "0.95 eV"}, "conduction offset": {"bar": "missed, with a mean error in a change of 0.70 eV, against a bar of 0.35 and 1.42 for predicting no change", "least_change_taken_as_resolved": "0.95 eV"}}}, "known_limit": "Our DFT code often warns that a k-mesh, which is shifted off Γ, lacks the crystal's symmetry. For 107 bulk crystals with that warning, the HSE06 gaps were within 0.1 eV of VASP's. Its effect on the slabs is untested.", "warnings": ["Nothing tests how far the two crystals would react in time, or whether this interface could be grown. Other faces, endings or oxygen contents can give very different values."], "caution": "Some of these results are doubtful; see the notes after them.", "substrate": {"formula": "SiC2N4", "space_group": "Pn-3m", "lattice_lengths_A": [6.639, 6.639, 6.639], "face": "(110)", "cells_in_the_ending": 1, "outer_planes_before_relaxing": "N, C at 1.0 Å, N at 2.0 Å (the cut goes through a plane of N₂, and leaves it partly filled, with N)", "on_the_relaxed_bare_face": "each element's outermost atom lies at a depth of 0.0 Å for N, 0.0 Å for C and 0.7 Å for Si", "hse06_gap_eV": 5.56, "r2scan_rvv10_gap_without_spin_orbit_coupling_eV": 4.79, "spin_orbit_coupling_included": false, "bare_ionisation_energy_eV": 7.18, "bare_electron_affinity_eV": 1.62}, "film": {"formula": "AlP", "space_group": "F-43m", "lattice_lengths_A": [5.464, 5.464, 5.464], "face": "(110)", "cells_in_the_ending": 1, "outer_planes_before_relaxing": "AlP, AlP at 1.9 Å", "on_the_relaxed_bare_face": "each element's outermost atom lies at a depth of 0.0 Å for P and 0.6 Å for Al", "note": "The lattice lengths are the unstrained crystal's, and the bare levels the strained film's.", "hse06_gap_eV": 2.27, "r2scan_rvv10_gap_without_spin_orbit_coupling_eV": 1.86, "spin_orbit_coupling_included": false, "bare_ionisation_energy_eV": 6.24, "bare_electron_affinity_eV": 3.97}, "fit": "3 cells of AlP(110) on 1 of SiC₂N₄(110), with [1-1-2] along [001], in 62.3 Å² and 116 atoms; the film is strained by −0.8% and −0.8% in the plane and +0.5% along its normal", "values": {"valence_offset_eV": 1.57, "conduction_offset_eV": -1.73, "work_of_separation_J_per_m2": 0.45, "shortest_distance_across_A": 1.86, "interface_dipole_eV": 0.63, "alignment": "straddling (type I), with the lower conduction edge in AlP and the higher valence edge in AlP"}, "standard_errors": {}, "definitions": {"valence_offset_eV": "The film's valence edge less the substrate's.", "conduction_offset_eV": "The film's conduction edge less the substrate's.", "work_of_separation_J_per_m2": "The energy to part the interface into two relaxed slabs, with the film still strained.", "shortest_distance_across_A": "The shortest distance between an atom of the substrate and one of the film.", "interface_dipole_eV": "How far joining raises the film's levels against the substrate's, from where a common vacuum level puts them."}, "search": ["the learned potential PET-MAD, with D3's dispersion, relaxed 32 placings, and has a work of separation of 0.41 J/m² for this one", "SiC₂N₄ ends, before relaxing and in one cell of its face, in N, C at 1.0 Å, N at 2.0 Å (the cut goes through a plane of N₂, and leaves it partly filled, with N)", "AlP ends, before relaxing and in one cell of its face, in AlP, AlP at 1.9 Å"], "other_endings": [], "bonding": "shortest distance across 1.86 Å (P–N, the film's atom first); contacts within 1.17 times their covalent radii and 0.7 Å of both atoms' shortest: P–N 1.6 per nm² at 1.86 Å, Al–N 3.2 per nm² at 1.91–2.08 Å, Al–Si 1.6 per nm² at 2.56 Å", "structure": {"cell_A": [[6.639, 0.0, 0.0], [0.0, 9.39, 0.0], [0.0, 0.0, 50.4]], "symbols": "N C N Si Si C C N N N N N N C C N N Si Si C C N N N N N N C C N N Si Si C C N N N N N N C C N N Si Si C C N N N N N C N Al P Al P Al P Al P Al P Al P Al P Al P Al P Al P Al P Al P Al P Al P Al P Al P Al P Al P Al P Al P Al P Al P Al P Al P Al P Al P Al P Al P Al P Al P", "substrate_atoms": 56, "positions_from_the_learned_potential_A": [[1.83, 4.97, 6.62], [1.46, 5.06, 7.73], [1.13, 5.14, 8.96], [6.59, 5.15, 10.06], [3.69, 0.44, 10.59], [4.73, 7.36, 10.19], [5.07, 2.67, 9.96], [3.88, 8.24, 10.44], [5.46, 6.46, 9.98], [4.66, 1.5, 9.84], [5.55, 3.74, 10.03], [2.43, 1.0, 11.49], [0.52, 5.23, 11.65], [1.7, 0.45, 12.32], [1.46, 4.98, 12.38], [0.97, 0.0, 13.12], [2.35, 4.69, 13.12], [0.0, 0.0, 14.49], [3.32, 4.69, 14.49], [4.98, 2.35, 14.49], [4.98, 7.04, 14.49], [4.29, 3.33, 14.49], [5.67, 1.37, 14.49], [4.29, 6.06, 14.49], [5.67, 8.02, 14.49], [2.35, 4.69, 15.86], [0.97, 0.0, 15.86], [1.66, 4.69, 16.84], [1.66, 0.0, 16.84], [0.97, 4.69, 17.82], [2.35, 0.0, 17.82], [0.0, 4.69, 19.19], [3.32, 0.0, 19.19], [4.98, 7.04, 19.19], [4.98, 2.35, 19.19], [4.29, 8.02, 19.19], [5.67, 6.06, 19.19], [4.29, 1.37, 19.19], [5.67, 3.33, 19.19], [2.34, 0.02, 20.57], [0.93, 4.66, 20.59], [1.54, 9.11, 21.39], [1.74, 4.92, 21.43], [0.75, 8.76, 22.25], [2.56, 5.21, 22.27], [6.45, 9.29, 23.51], [3.49, 4.63, 23.57], [4.78, 2.11, 23.03], [5.31, 6.87, 23.96], [4.28, 3.19, 22.93], [5.24, 0.97, 23.07], [4.75, 5.91, 23.57], [5.96, 7.86, 24.42], [0.76, 0.74, 24.76], [2.02, 0.93, 24.85], [3.15, 1.17, 25.06], [6.05, 4.83, 43.16], [1.42, 3.9, 43.78], [2.39, 4.59, 41.74], [4.61, 3.81, 41.64], [5.73, 4.6, 39.7], [1.31, 3.83, 39.74], [2.39, 4.59, 37.78], [4.61, 3.81, 37.78], [5.71, 4.59, 35.84], [1.29, 3.81, 35.84], [2.39, 4.59, 33.9], [4.61, 3.81, 33.9], [5.71, 4.59, 31.96], [1.29, 3.81, 31.96], [2.42, 4.58, 29.99], [4.65, 3.81, 30.03], [5.79, 4.54, 28.09], [1.42, 3.86, 27.95], [2.72, 4.77, 26.08], [4.9, 3.88, 26.08], [3.83, 7.96, 43.16], [5.84, 7.03, 43.78], [0.18, 7.72, 41.74], [2.4, 6.94, 41.64], [3.51, 7.73, 39.7], [5.74, 6.96, 39.74], [0.18, 7.72, 37.78], [2.4, 6.94, 37.78], [3.5, 7.72, 35.84], [5.72, 6.94, 35.84], [0.18, 7.72, 33.9], [2.4, 6.94, 33.9], [3.5, 7.72, 31.96], [5.72, 6.94, 31.96], [0.16, 7.7, 30.0], [2.38, 6.94, 30.02], [3.39, 7.66, 28.0], [5.64, 6.89, 28.09], [0.22, 7.64, 26.26], [2.44, 7.09, 25.94], [1.62, 1.7, 43.16], [3.63, 0.77, 43.78], [4.6, 1.46, 41.74], [0.19, 0.68, 41.64], [1.3, 1.47, 39.7], [3.53, 0.7, 39.74], [4.61, 1.46, 37.78], [0.19, 0.68, 37.78], [1.29, 1.46, 35.84], [3.51, 0.68, 35.84], [4.61, 1.46, 33.9], [0.19, 0.68, 33.9], [1.29, 1.46, 31.96], [3.51, 0.68, 31.96], [4.61, 1.47, 30.07], [0.18, 0.68, 30.02], [1.34, 1.55, 28.18], [3.5, 0.64, 28.19], [4.45, 1.69, 26.35], [6.61, 0.61, 26.43]], "relaxed_positions_A": [[1.83, 4.97, 6.62], [1.46, 5.06, 7.73], [1.13, 5.14, 8.96], [6.59, 5.15, 10.06], [3.69, 0.44, 10.59], [4.73, 7.36, 10.19], [5.07, 2.67, 9.96], [3.88, 8.24, 10.44], [5.46, 6.46, 9.98], [4.66, 1.5, 9.84], [5.55, 3.74, 10.03], [2.43, 1.0, 11.49], [0.52, 5.23, 11.65], [1.7, 0.45, 12.32], [1.46, 4.98, 12.38], [0.97, 0.0, 13.12], [2.35, 4.69, 13.12], [0.0, 0.0, 14.49], [3.32, 4.69, 14.49], [4.98, 2.35, 14.49], [4.98, 7.04, 14.49], [4.29, 3.33, 14.49], [5.67, 1.37, 14.49], [4.29, 6.06, 14.49], [5.67, 8.02, 14.49], [2.35, 4.69, 15.86], [0.97, 0.0, 15.86], [1.66, 4.69, 16.84], [1.66, 0.0, 16.84], [0.97, 4.69, 17.82], [2.35, 0.0, 17.82], [0.0, 4.69, 19.19], [3.32, 0.0, 19.19], [4.98, 7.04, 19.19], [4.98, 2.35, 19.19], [4.29, 8.02, 19.19], [5.67, 6.06, 19.19], [4.29, 1.37, 19.19], [5.67, 3.33, 19.19], [2.34, 0.01, 20.55], [0.92, 4.67, 20.58], [1.56, 9.12, 21.42], [1.78, 4.91, 21.38], [0.79, 8.82, 22.3], [2.63, 5.16, 22.2], [6.45, 9.29, 23.56], [3.48, 4.6, 23.59], [4.79, 2.08, 23.05], [5.31, 6.85, 23.96], [4.33, 3.18, 22.95], [5.22, 0.93, 23.09], [4.77, 5.88, 23.57], [5.97, 7.83, 24.43], [0.76, 0.74, 24.79], [2.03, 0.97, 24.88], [3.14, 1.23, 25.12], [6.09, 4.84, 43.22], [1.46, 3.91, 43.83], [2.44, 4.6, 41.79], [4.66, 3.83, 41.69], [5.77, 4.61, 39.75], [1.36, 3.84, 39.79], [2.44, 4.6, 37.83], [4.66, 3.82, 37.83], [5.76, 4.6, 35.89], [1.34, 3.82, 35.89], [2.44, 4.6, 33.95], [4.66, 3.82, 33.95], [5.76, 4.6, 32.01], [1.34, 3.82, 32.01], [2.46, 4.59, 30.02], [4.7, 3.82, 30.07], [5.85, 4.55, 28.14], [1.48, 3.9, 27.96], [2.79, 4.79, 26.05], [4.96, 3.92, 26.13], [3.88, 7.97, 43.22], [5.89, 7.04, 43.83], [0.22, 7.73, 41.79], [2.45, 6.96, 41.69], [3.56, 7.74, 39.75], [5.78, 6.97, 39.79], [0.23, 7.73, 37.83], [2.45, 6.95, 37.83], [3.54, 7.73, 35.89], [5.77, 6.95, 35.89], [0.23, 7.73, 33.95], [2.45, 6.95, 33.95], [3.54, 7.73, 32.01], [5.77, 6.95, 32.01], [0.2, 7.71, 30.04], [2.42, 6.95, 30.06], [3.41, 7.67, 28.03], [5.66, 6.9, 28.14], [0.23, 7.62, 26.29], [2.46, 7.12, 25.96], [1.66, 1.71, 43.22], [3.68, 0.78, 43.83], [4.65, 1.47, 41.79], [0.23, 0.7, 41.69], [1.34, 1.48, 39.75], [3.57, 0.71, 39.79], [4.65, 1.47, 37.83], [0.23, 0.69, 37.83], [1.33, 1.47, 35.89], [3.55, 0.69, 35.89], [4.65, 1.47, 33.95], [0.23, 0.69, 33.95], [1.33, 1.47, 32.01], [3.55, 0.69, 32.01], [4.65, 1.49, 30.11], [0.22, 0.69, 30.06], [1.37, 1.58, 28.21], [3.52, 0.66, 28.22], [4.49, 1.72, 26.39], [6.62, 0.59, 26.47]], "largest_force_eV_per_A": 0.064}, "notes_on_the_results": {"warnings": ["The slab of SiC₂N₄ carries a field, by which its levels are put 0.23 eV higher at the interface than in its middle. The values are less sure for that.", "Alone, the slab of SiC₂N₄ has states deep in its gap, as a face that isn't fully reconstructed does. Its bare levels, the dipole and the work may therefore be far from a real surface's, and so may the line-up where the crystals hardly bond.", "The joined cell has rearranged, moving an atom of N in SiC₂N₄ by 2.5 Å, and another search could end elsewhere.", "Alone, the slab of SiC₂N₄ has rearranged, moving an atom of N by 3.4 Å. Its bare levels are that slab's, and the work is measured against it."]}, "run_times": ["structure search with the learned potential PET-MAD and D3 (116 atoms): 474 s on 16 vCPUs (AMD EPYC).", "r²SCAN+rVV10 potentials and edges of a bulk crystal in our DFT code, 2 runs (2 to 14 atoms): 5 to 12 s each on 16 vCPUs (AMD EPYC).", "HSE06 band edges of a bulk crystal in our DFT code, 2 runs (2 to 14 atoms): 4 to 7 s each on 16 vCPUs (AMD EPYC).", "r²SCAN+rVV10 relaxation of a slab in our DFT code, 3 runs (56 to 116 atoms): 22 to 330 s each on 16 vCPUs (AMD EPYC).", "r²SCAN+rVV10 single point of a slab in our DFT code, 3 runs (56 to 116 atoms): 17 to 177 s each on 16 vCPUs (AMD EPYC, Intel Xeon)."]}